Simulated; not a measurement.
{"material": "Pmmn Ag₃Sn(001) on I-42d CuBSe₂(110)", "family": "metals on semiconductors and insulators", "design": {"substrate": "CuBSe2", "film": "Ag3Sn", "fit": 1}, "method": "One abrupt interface between two stoichiometric slabs in vacuum, at 0 K, with the film strained to the substrate. Indices are on the axes of each space group's standard setting. Each crystal was relaxed beforehand in r²SCAN+rVV10 in VASP. The learned potential PET-MAD ranked its faces and endings, and with D3 chose the arrangement, and but for magnetic metals and some other magnets set the film's thinning and inner displacements and each slab's far face, which DFT holds as they are. r²SCAN+rVV10 in our DFT code (PAW, 480 eV, dipole correction) relaxed up to 6 Å on each side of the interface, and the same atoms of each slab alone, for up to three pairs of endings. The values are those of the pair with the highest work of separation less the cost of its two cuts, which is the potential's less what the bare slabs gain in DFT. Band edges are those of the unstrained bulk crystals in HSE06, plus any spin–orbit shift from r²SCAN in VASP, lined up by the atoms' potentials in each slab's middle, and followed to the interface along any field there.", "check_against_measurements": {"summary": "The barriers were compared with published measurements on 249 pairs, whatever face was measured and with a pair's two barriers related by its measured gap, and were 0.45 eV off for electrons and 0.53 for holes (root mean square), with the largest misses on wide gaps. Their differences between two substrates under one metal beat predicting none, though for electrons only narrowly without the gaps of over 5 eV, but those between two metals on one substrate didn't: they were 0.44 eV off against 0.38, though 70% of those measured at 0.2 eV or more had the right sign. The works were compared with those of 62 pairs, mostly from liquid drops on ceramics or glass and then raised by 28% (the median by which the solid metals' calculated surface energies exceed their liquids' measured surface tensions), and were 0.76 J/m² too high on average, most of all on nitrides, SiC and diamond, and their differences were worse than predicting none (1.04 against 0.54 J/m²). The dipole is unchecked. Where two metals' barriers were calculated to differ by 0.65 eV or more, the measured difference was typically a third of that, so a ranking of metals is the calculation's, and may not hold in real contacts. The 25 electron barriers that were calculated at 0.6 eV or less, with 1.5 eV or more for holes, were 0.5 eV too low on average. About a fifth of the library was added after this comparison: most of its magnets, ordered alloys and semimetals, every crystal of over 24 atoms, and those with Pr, Nd or a noble gas. Eleven electron barriers with those metals, seven of them Cr's, were then 0.77 eV off, or 0.43 without Cr on BN, which was 2.2 eV too low. Three more were stopped unfinished.", "properties": {"electron barrier": {"bar": "missed, with an error in a change of substrate of 0.63 eV, against a bar of 0.40 and 1.31 for predicting no change", "least_change_taken_as_resolved": "0.65 eV"}, "hole barrier": {"bar": "missed, with an error in a change of substrate of 0.80 eV, against a bar of 0.40 and 1.71 for predicting no change", "least_change_taken_as_resolved": "0.8 eV"}}, "failed": {"a barrier's change between two metals on one substrate": "an error of 0.44 eV, against a bar of 0.40 and 0.38 for predicting no change", "work of separation": "an error in a change of 1.04 J/m², against a bar of 0.45 and 0.54 for predicting no change"}}, "known_limit": "Against measurements of liquid metals on crystals with a gap, this method's works of separation did worse than predicting no change. They are those of ideal, clean faces, and can be many times the measured ones, above all on diamond, SiC and nitrides. Our DFT code often warns that a k-mesh, which is shifted off Γ, lacks the crystal's symmetry. For 107 bulk crystals with that warning, the HSE06 gaps were within 0.1 eV of VASP's. Its effect on the slabs is untested.", "warnings": ["Nothing tests how far the two crystals would react in time, or whether this interface could be grown. Other faces, endings or oxygen contents can give very different values."], "substrate": {"formula": "CuBSe2", "space_group": "I-42d", "lattice_lengths_A": [5.273, 5.273, 9.643], "face": "(110)", "cells_in_the_ending": 1, "outer_planes_before_relaxing": "CuBSe, Se at 0.3 Å, CuBSe at 2.0 Å, Se at 2.2 Å", "on_the_relaxed_bare_face": "each element's outermost atom lies at a depth of 0.0 Å for Se, 0.9 Å for Cu and 1.1 Å for B", "hse06_gap_eV": 2.34, "r2scan_rvv10_gap_without_spin_orbit_coupling_eV": 1.66, "spin_orbit_coupling_included": true, "bare_ionisation_energy_eV": 5.45, "bare_electron_affinity_eV": 3.1}, "film": {"formula": "Ag3Sn", "space_group": "Pmmn", "lattice_lengths_A": [4.764, 6.022, 5.165], "face": "(001)", "cells_in_the_ending": 1, "outer_planes_before_relaxing": "AgSn, Ag₂ at 0.9 Å, Ag₂ at 2.6 Å", "on_the_relaxed_bare_face": "each element's outermost atom lies at a depth of 0.0 Å for Sn and 0.3 Å for Ag", "note": "The lattice lengths are the unstrained crystal's, and the bare levels the strained film's.", "bare_work_function_eV": 4.44}, "fit": "4 cells of Ag₃Sn(001) on 3 of CuBSe₂(110), with [1-10] along [1-10], in 107.9 Å² and 216 atoms; the film is strained by −2.0% and −4.0% in the plane and +4.2% along its normal", "values": {"electron_barrier_eV": 1.52, "hole_barrier_eV": 0.82, "work_of_separation_J_per_m2": 0.56, "shortest_distance_across_A": 2.38, "interface_dipole_eV": -0.19}, "standard_errors": {}, "definitions": {"electron_barrier_eV": "The substrate's conduction edge less the Fermi level.", "hole_barrier_eV": "The Fermi level less the substrate's valence edge.", "work_of_separation_J_per_m2": "The energy to part the interface into two relaxed slabs, with the film still strained.", "shortest_distance_across_A": "The shortest distance between an atom of the substrate and one of the film.", "interface_dipole_eV": "How far joining raises the film's levels against the substrate's, from where a common vacuum level puts them."}, "search": ["the learned potential PET-MAD, with D3's dispersion, relaxed 32 placings, and has a work of separation of 0.58 J/m² for this one", "CuBSe₂ ends, before relaxing and in one cell of its face, in CuBSe, Se at 0.3 Å, CuBSe at 2.0 Å, Se at 2.2 Å", "Ag₃Sn ends, before relaxing and in one cell of its face, in AgSn, Ag₂ at 0.9 Å, Ag₂ at 2.6 Å"], "other_endings": [], "bonding": "shortest distance across 2.38 Å (Sn–B, the film's atom first); contacts within 1.17 times their covalent radii and 0.7 Å of both atoms' shortest: Sn–B 1.9 per nm² at 2.38–2.42 Å, Ag–Se 2.8 per nm² at 2.58–2.85 Å, Ag–Cu 3.7 per nm² at 2.81–2.91 Å, Sn–Se 1.9 per nm² at 2.90–2.97 Å", "structure": {"cell_A": [[4.562, 5.899, 0.0], [-13.723, 5.899, 0.0], [0.0, 0.0, 48.0]], "symbols": "Se Cu B Se Se Cu B Se Se Cu B Se Se Cu B Se Se Cu B Se Se Cu B Se Se Cu B Se Se Cu B Se Se Cu B Se Se Cu B Se Se Cu B Se Se Cu B Se Se Cu B Se Se Cu B Se Se Cu B Se Se Cu B Se Se Cu B Se Se Cu B Se Se Cu B Se Se Cu B Se Se Cu B Se Se Cu B Se Se Cu B Se Se Cu B Se Se Cu B Se Se Cu B Se Se Cu B Se Se Cu B Se Se Cu B Se Se Cu B Se Sn Ag Ag Ag Ag Ag Ag Sn Sn Ag Ag Ag Ag Ag Ag Sn Sn Ag Ag Ag Ag Ag Ag Sn Sn Ag Ag Ag Ag Ag Ag Sn Sn Ag Ag Ag Ag Ag Ag Sn Sn Ag Ag Ag Ag Ag Ag Sn Sn Ag Ag Ag Ag Ag Ag Sn Sn Ag Ag Ag Ag Ag Ag Sn Sn Ag Ag Ag Ag Ag Ag Sn Sn Ag Ag Ag Ag Ag Ag Sn Sn Ag Ag Ag Ag Ag Ag Sn Sn Ag Ag Ag Ag Ag Ag Sn", "substrate_atoms": 120, "positions_from_the_learned_potential_A": [[-2.4, 6.85, 6.98], [-4.2, 5.71, 7.91], [-2.07, 8.46, 7.98], [-6.31, 9.29, 7.63], [-7.85, 3.62, 9.17], [-1.66, 6.12, 9.14], [-5.27, 8.84, 9.35], [-5.45, 6.77, 9.56], [-6.16, 9.72, 11.05], [-6.83, 2.96, 11.23], [-4.59, 5.89, 11.23], [-2.6, 6.51, 11.37], [-5.64, 6.5, 12.91], [-5.35, 8.85, 13.08], [-1.53, 5.9, 13.08], [-7.71, 3.82, 13.25], [-2.38, 6.77, 14.77], [-4.58, 5.9, 14.95], [-6.86, 2.95, 14.95], [-6.41, 9.45, 15.12], [-7.92, 3.55, 16.64], [-1.53, 5.9, 16.81], [-5.35, 8.85, 16.81], [-5.43, 6.77, 16.98], [-6.2, 9.72, 18.5], [-6.86, 2.95, 18.68], [-4.58, 5.9, 18.68], [-2.59, 6.5, 18.85], [-5.66, 6.49, 20.36], [-5.36, 8.83, 20.52], [-1.54, 5.89, 20.53], [-7.73, 3.81, 20.69], [-2.44, 6.73, 22.21], [-4.68, 5.89, 22.43], [-2.34, 8.8, 22.37], [-6.38, 9.46, 22.57], [-7.92, 3.56, 24.07], [-7.24, 5.85, 24.02], [-5.37, 8.77, 24.25], [-5.18, 6.77, 24.57], [-8.49, 6.85, 6.98], [-10.3, 5.71, 7.91], [-8.16, 8.46, 7.98], [1.32, 3.39, 7.63], [-9.39, 9.52, 9.17], [-7.76, 6.12, 9.14], [-11.36, 8.84, 9.35], [-11.54, 6.77, 9.56], [1.47, 3.82, 11.05], [-8.36, 8.86, 11.23], [-10.68, 5.89, 11.23], [-8.69, 6.51, 11.37], [-11.73, 6.5, 12.91], [2.28, 2.95, 13.08], [-7.63, 5.9, 13.08], [-9.24, 9.72, 13.25], [-8.48, 6.77, 14.77], [-10.68, 5.9, 14.95], [-8.39, 8.85, 14.95], [1.22, 3.55, 15.12], [-9.45, 9.45, 16.64], [-7.63, 5.9, 16.81], [2.28, 2.95, 16.81], [-11.52, 6.77, 16.98], [1.43, 3.82, 18.5], [-8.39, 8.85, 18.68], [-10.68, 5.9, 18.68], [-8.69, 6.5, 18.85], [-11.75, 6.53, 20.36], [2.25, 2.99, 20.6], [-7.65, 5.89, 20.53], [-9.24, 9.72, 20.69], [-8.46, 6.77, 22.23], [-10.67, 5.89, 22.35], [-8.35, 8.86, 22.35], [1.27, 3.73, 22.65], [-9.33, 9.37, 24.07], [-9.11, 11.73, 24.54], [-11.31, 8.78, 24.17], [-11.52, 6.79, 24.33], [-0.87, 0.95, 6.98], [1.89, 5.71, 7.91], [-0.53, 2.56, 7.98], [-4.77, 3.39, 7.63], [-1.76, 3.62, 9.17], [-0.13, 0.22, 9.14], [-3.74, 2.94, 9.35], [0.65, 6.77, 9.56], [-4.63, 3.82, 11.05], [-0.73, 2.96, 11.23], [1.51, 5.89, 11.23], [-1.06, 0.61, 11.37], [0.46, 6.5, 12.91], [-3.81, 2.95, 13.08], [-0.0, 0.0, 13.08], [-1.61, 3.82, 13.25], [-0.85, 0.87, 14.77], [1.51, 5.9, 14.95], [-0.77, 2.95, 14.95], [-4.87, 3.55, 15.12], [-1.83, 3.55, 16.64], [-0.0, 0.0, 16.81], [-3.81, 2.95, 16.81], [0.67, 6.77, 16.98], [-4.66, 3.82, 18.5], [-0.77, 2.95, 18.68], [1.51, 5.9, 18.68], [-1.06, 0.6, 18.85], [0.44, 6.51, 20.38], [-3.79, 2.96, 20.52], [-9.17, 11.79, 20.55], [-1.58, 3.81, 20.7], [-0.78, 0.87, 22.29], [1.43, 6.25, 22.59], [-0.63, 2.94, 22.37], [-4.93, 3.52, 22.56], [-1.91, 3.36, 23.96], [-1.53, 5.73, 24.15], [-3.64, 2.35, 23.55], [0.51, 6.75, 24.75], [-4.28, 6.43, 41.02], [-4.29, 9.38, 40.79], [-2.0, 7.88, 40.05], [-6.56, 4.99, 40.04], [-4.28, 7.89, 38.3], [-8.85, 4.97, 38.3], [-2.0, 6.43, 37.43], [-6.56, 3.48, 37.32], [-4.28, 6.44, 35.63], [-4.29, 9.39, 35.55], [-2.0, 7.91, 34.65], [-6.57, 4.96, 34.65], [-4.29, 7.91, 32.94], [-8.85, 4.96, 32.94], [-2.0, 6.44, 32.05], [-6.56, 3.49, 31.97], [-4.31, 6.45, 30.27], [-4.31, 9.4, 30.22], [-1.99, 7.89, 29.37], [-6.56, 4.98, 29.36], [-4.29, 7.88, 27.67], [-8.83, 4.91, 27.65], [-2.01, 6.42, 26.78], [-6.64, 3.42, 26.68], [-8.85, 6.43, 41.02], [-8.86, 9.38, 40.79], [-6.57, 7.88, 40.05], [-11.14, 4.99, 40.04], [-8.85, 7.89, 38.3], [-8.86, 10.87, 38.3], [-6.57, 6.43, 37.43], [-6.57, 9.38, 37.32], [-8.86, 6.44, 35.63], [-8.86, 9.39, 35.55], [-6.57, 7.91, 34.65], [-11.14, 4.96, 34.65], [-8.86, 7.91, 32.94], [-8.86, 10.86, 32.94], [-6.57, 6.44, 32.05], [-6.57, 9.39, 31.97], [-8.88, 6.47, 30.23], [-8.86, 9.39, 30.15], [-6.61, 7.94, 29.2], [-11.18, 4.95, 29.23], [-8.82, 8.04, 27.39], [-8.86, 10.83, 27.26], [-6.63, 6.37, 26.77], [-6.38, 9.39, 26.35], [0.3, 0.53, 41.02], [0.29, 3.48, 40.79], [-11.14, 7.88, 40.05], [2.58, 4.99, 40.04], [0.3, 1.99, 38.3], [0.29, 4.97, 38.3], [-11.14, 6.43, 37.43], [2.58, 3.48, 37.32], [0.3, 0.54, 35.63], [0.29, 3.49, 35.55], [-11.14, 7.91, 34.65], [2.58, 4.96, 34.65], [0.29, 2.01, 32.94], [0.29, 4.96, 32.94], [-11.14, 6.44, 32.05], [2.58, 3.49, 31.97], [0.33, 0.51, 30.24], [0.32, 3.45, 30.2], [-11.12, 7.94, 29.18], [2.65, 4.97, 29.19], [0.27, 1.92, 27.54], [0.29, 4.93, 27.7], [-11.03, 6.39, 26.82], [2.37, 3.53, 26.47], [0.29, 6.43, 41.02], [-4.28, 3.48, 40.79], [-1.99, 1.98, 40.05], [-1.99, 4.99, 40.04], [-4.27, 1.99, 38.3], [-4.28, 4.97, 38.3], [2.57, 6.43, 37.43], [-1.99, 3.48, 37.32], [0.29, 6.44, 35.63], [-4.28, 3.49, 35.55], [-1.99, 2.01, 34.65], [-2.0, 4.96, 34.65], [-4.28, 2.01, 32.94], [-4.28, 4.96, 32.94], [2.57, 6.44, 32.05], [-1.99, 3.49, 31.97], [0.32, 6.4, 30.27], [-4.28, 3.47, 30.18], [-1.98, 1.97, 29.36], [-2.01, 4.98, 29.42], [-4.25, 2.03, 27.61], [-4.3, 4.89, 27.55], [2.59, 6.43, 26.57], [-1.92, 3.52, 26.81]], "relaxed_positions_A": [[-2.4, 6.85, 6.98], [-4.2, 5.71, 7.91], [-2.07, 8.46, 7.98], [-6.31, 9.29, 7.63], [-7.85, 3.62, 9.17], [-1.66, 6.12, 9.14], [-5.27, 8.84, 9.35], [-5.45, 6.77, 9.56], [-6.16, 9.72, 11.05], [-6.83, 2.96, 11.23], [-4.59, 5.89, 11.23], [-2.6, 6.51, 11.37], [-5.64, 6.5, 12.91], [-5.35, 8.85, 13.08], [-1.53, 5.9, 13.08], [-7.71, 3.82, 13.25], [-2.38, 6.77, 14.77], [-4.58, 5.9, 14.95], [-6.86, 2.95, 14.95], [-6.41, 9.45, 15.12], [-7.92, 3.55, 16.64], [-1.53, 5.9, 16.81], [-5.35, 8.85, 16.81], [-5.43, 6.77, 16.98], [-6.2, 9.72, 18.5], [-6.86, 2.95, 18.68], [-4.58, 5.9, 18.68], [-2.59, 6.5, 18.85], [-5.65, 6.48, 20.36], [-5.36, 8.82, 20.52], [-1.53, 5.89, 20.53], [-7.73, 3.81, 20.69], [-2.44, 6.74, 22.2], [-4.67, 5.89, 22.42], [-2.34, 8.81, 22.37], [-6.36, 9.44, 22.57], [-7.92, 3.56, 24.09], [-7.19, 5.82, 23.98], [-5.39, 8.77, 24.28], [-5.16, 6.76, 24.55], [-8.49, 6.85, 6.98], [-10.3, 5.71, 7.91], [-8.16, 8.46, 7.98], [1.32, 3.39, 7.63], [-9.39, 9.52, 9.17], [-7.76, 6.12, 9.14], [-11.36, 8.84, 9.35], [-11.54, 6.77, 9.56], [1.47, 3.82, 11.05], [-8.36, 8.86, 11.23], [-10.68, 5.89, 11.23], [-8.69, 6.51, 11.37], [-11.73, 6.5, 12.91], [2.28, 2.95, 13.08], [-7.63, 5.9, 13.08], [-9.24, 9.72, 13.25], [-8.48, 6.77, 14.77], [-10.68, 5.9, 14.95], [-8.39, 8.85, 14.95], [1.22, 3.55, 15.12], [-9.45, 9.45, 16.64], [-7.63, 5.9, 16.81], [2.28, 2.95, 16.81], [-11.52, 6.77, 16.98], [1.43, 3.82, 18.5], [-8.39, 8.85, 18.68], [-10.68, 5.9, 18.68], [-8.69, 6.5, 18.85], [-11.74, 6.53, 20.37], [2.26, 2.99, 20.6], [-7.65, 5.89, 20.53], [-9.24, 9.73, 20.69], [-8.46, 6.78, 22.22], [-10.66, 5.88, 22.35], [-8.34, 8.88, 22.36], [1.28, 3.74, 22.65], [-9.32, 9.37, 24.09], [-9.07, 11.7, 24.69], [-11.31, 8.8, 24.22], [-11.52, 6.8, 24.32], [-0.87, 0.95, 6.98], [1.89, 5.71, 7.91], [-0.53, 2.56, 7.98], [-4.77, 3.39, 7.63], [-1.76, 3.62, 9.17], [-0.13, 0.22, 9.14], [-3.74, 2.94, 9.35], [0.65, 6.77, 9.56], [-4.63, 3.82, 11.05], [-0.73, 2.96, 11.23], [1.51, 5.89, 11.23], [-1.06, 0.61, 11.37], [0.46, 6.5, 12.91], [-3.81, 2.95, 13.08], [0.0, 0.0, 13.08], [-1.61, 3.82, 13.25], [-0.85, 0.87, 14.77], [1.51, 5.9, 14.95], [-0.77, 2.95, 14.95], [-4.87, 3.55, 15.12], [-1.83, 3.55, 16.64], [0.0, 0.0, 16.81], [-3.81, 2.95, 16.81], [0.67, 6.77, 16.98], [-4.66, 3.82, 18.5], [-0.77, 2.95, 18.68], [1.51, 5.9, 18.68], [-1.06, 0.6, 18.85], [0.45, 6.51, 20.38], [-3.78, 2.97, 20.52], [-9.17, 11.8, 20.56], [-1.58, 3.81, 20.71], [-0.77, 0.87, 22.3], [1.42, 6.25, 22.61], [-0.62, 2.95, 22.39], [-4.92, 3.52, 22.54], [-1.91, 3.38, 23.99], [-1.49, 5.73, 24.12], [-3.64, 2.35, 23.53], [0.51, 6.77, 24.75], [-4.27, 6.41, 41.08], [-4.28, 9.36, 40.84], [-1.99, 7.85, 40.1], [-6.55, 4.96, 40.09], [-4.27, 7.86, 38.36], [-8.84, 4.95, 38.35], [-1.99, 6.41, 37.49], [-6.55, 3.46, 37.37], [-4.27, 6.41, 35.68], [-4.28, 9.36, 35.6], [-1.99, 7.88, 34.7], [-6.56, 4.94, 34.7], [-4.27, 7.89, 33.0], [-8.84, 4.93, 33.0], [-1.99, 6.41, 32.1], [-6.55, 3.46, 32.02], [-4.31, 6.44, 30.28], [-4.31, 9.4, 30.27], [-1.98, 7.89, 29.41], [-6.55, 4.97, 29.39], [-4.28, 7.87, 27.72], [-8.83, 4.9, 27.71], [-1.99, 6.39, 26.83], [-6.62, 3.41, 26.76], [-8.84, 6.41, 41.08], [-8.85, 9.36, 40.84], [-6.56, 7.85, 40.1], [-11.12, 4.96, 40.09], [-8.84, 7.86, 38.36], [-8.85, 10.84, 38.35], [-6.56, 6.41, 37.49], [-6.56, 9.35, 37.37], [-8.84, 6.41, 35.68], [-8.85, 9.36, 35.6], [-6.56, 7.88, 34.7], [-11.13, 4.94, 34.7], [-8.85, 7.89, 33.0], [-8.85, 10.83, 33.0], [-6.56, 6.41, 32.1], [-6.56, 9.36, 32.02], [-8.87, 6.46, 30.25], [-8.85, 9.38, 30.2], [-6.62, 7.93, 29.22], [-11.17, 4.95, 29.26], [-8.81, 8.01, 27.41], [-8.85, 10.81, 27.34], [-6.61, 6.35, 26.78], [-6.37, 9.38, 26.4], [0.31, 0.51, 41.08], [0.31, 3.46, 40.84], [-11.13, 7.85, 40.1], [2.59, 4.96, 40.09], [0.31, 1.96, 38.36], [0.3, 4.95, 38.35], [-11.13, 6.41, 37.49], [2.59, 3.46, 37.37], [0.31, 0.51, 35.68], [0.3, 3.46, 35.6], [-11.13, 7.88, 34.7], [2.59, 4.94, 34.7], [0.31, 1.99, 33.0], [0.3, 4.93, 33.0], [-11.13, 6.41, 32.1], [2.59, 3.46, 32.02], [0.35, 0.51, 30.27], [0.35, 3.44, 30.26], [-11.09, 7.96, 29.15], [2.66, 4.97, 29.27], [0.29, 1.9, 27.6], [0.3, 4.9, 27.75], [-11.04, 6.35, 26.82], [2.38, 3.53, 26.52], [0.3, 6.41, 41.08], [-4.27, 3.46, 40.84], [-1.98, 1.95, 40.1], [-1.98, 4.96, 40.09], [-4.26, 1.96, 38.36], [-4.27, 4.95, 38.35], [2.58, 6.41, 37.49], [-1.98, 3.46, 37.37], [0.3, 6.41, 35.68], [-4.27, 3.46, 35.6], [-1.98, 1.98, 34.7], [-1.98, 4.94, 34.7], [-4.27, 1.99, 33.0], [-4.27, 4.93, 33.0], [2.59, 6.41, 32.1], [-1.98, 3.46, 32.02], [0.33, 6.4, 30.27], [-4.27, 3.47, 30.27], [-1.96, 1.98, 29.4], [-2.0, 4.96, 29.46], [-4.25, 2.01, 27.69], [-4.29, 4.89, 27.63], [2.6, 6.41, 26.66], [-1.93, 3.49, 26.89]], "largest_force_eV_per_A": 0.047}, "run_times": ["structure search with the learned potential PET-MAD and D3 (216 atoms): 324 s on 16 vCPUs (Intel Xeon).", "r²SCAN+rVV10 potentials and edges of a bulk crystal in our DFT code (8 atoms): 9 s on 16 vCPUs (AMD EPYC).", "HSE06 band edges of a bulk crystal in our DFT code (8 atoms): 15 s on 16 vCPUs (AMD EPYC).", "r²SCAN+rVV10 relaxation of a slab in our DFT code, 3 runs (96 to 216 atoms): 73 to 1,027 s each on 16 vCPUs (AMD EPYC, Intel Xeon).", "r²SCAN+rVV10 single point of a slab in our DFT code (216 atoms): 325 s on 60 vCPUs (AMD EPYC).", "r²SCAN+rVV10 single point of a slab in our DFT code, 2 runs (96 to 120 atoms): 96 to 327 s each on 16 vCPUs (AMD EPYC, Intel Xeon)."]}